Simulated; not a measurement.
{"material": "amorphous Si₆₆Al₂₂Y₁₂ oxynitride with 11% N", "family": "silicate, aluminate and oxynitride glasses", "design": {"Al": 22, "Mg": 0, "Sr": 0, "La": 0, "Y": 12, "Sc": 0, "Ta": 0, "Ti": 0, "nitrogen": 11}, "nominal_atomic_percent": {"Si": 24.14, "Al": 8.04, "Y": 4.39, "O": 56.45, "N": 6.98}, "method": "One small cell of this glass, which a learned potential quenched from the melt. r²SCAN in the DFT code relaxed the atoms without spin, in a cell whose volume the potential had set, and HSE06 was run on the result. A gap lies between a cell's highest filled and lowest empty levels at Γ, so tail and defect states count. The formation energy is from the elements' crystals and O₂ and N₂ molecules, with no correction. The quench is many orders of magnitude faster than any real melt's, and the glass has no hydrogen or pores, so a deposited film may be denser or lighter. This composition may crystallise, unmix or lose nitrogen when it is really melted.", "check_against_measurements": "None of these values has been checked against measurements.", "atoms_in_the_cell": {"Al": 6, "N": 6, "O": 46, "Si": 20, "Y": 4}, "shows_crystalline_order": false, "formation_energy_ev_per_atom": -2.806, "r2scan_gap_ev": 3.889, "hse06_gap_ev": 4.813, "relaxation": {"converged": true, "steps": 9, "energy_change_ev": -0.111, "largest_force_left_ev_per_angstrom": 0.017}, "structure_from_the_learned_potential": {"cubic_cell_side_angstrom": 10.383, "positions_angstrom": {"Al": [[7.973, 8.049, 9.848], [8.946, 7.401, 2.548], [5.508, 0.693, 3.802], [1.981, 6.554, 9.944], [4.129, 6.678, 4.222], [0.292, 7.475, 8.039]], "N": [[0.644, 5.85, 8.745], [0.088, 7.782, 3.572], [7.643, 8.422, 3.39], [4.86, 1.738, 6.94], [9.813, 3.76, 4.183], [6.669, 0.112, 5.147]], "O": [[5.164, 5.26, 4.021], [0.822, 7.931, 6.397], [10.233, 3.277, 9.582], [4.959, 2.54, 3.599], [3.892, 7.178, 9.622], [0.091, 1.04, 0.834], [4.046, 2.834, 0.539], [2.181, 2.559, 7.207], [4.209, 7.166, 5.903], [8.198, 1.689, 10.088], [2.367, 1.699, 2.522], [5.168, 7.998, 3.677], [7.252, 0.85, 7.781], [1.801, 9.454, 2.398], [5.689, 1.251, 9.87], [2.735, 10.332, 6.794], [8.404, 5.003, 8.937], [9.778, 3.999, 7.028], [1.343, 7.393, 1.091], [1.434, 4.848, 5.791], [8.722, 5.697, 2.397], [3.734, 0.199, 0.992], [9.518, 6.168, 5.521], [9.154, 0.433, 3.869], [5.814, 7.848, 1.167], [6.353, 3.502, 5.623], [3.847, 0.165, 3.77], [7.223, 3.71, 3.146], [9.309, 3.114, 1.714], [5.416, 9.357, 7.195], [6.082, 10.257, 2.387], [2.526, 2.843, 4.699], [7.008, 6.349, 6.983], [2.697, 6.954, 3.341], [3.961, 4.251, 6.477], [9.329, 8.309, 8.765], [1.622, 8.247, 9.013], [7.207, 9.567, 9.847], [3.242, 4.185, 2.502], [5.004, 5.32, 0.793], [5.98, 4.203, 8.171], [8.971, 8.066, 0.925], [8.829, 8.738, 5.582], [2.488, 4.984, 0.118], [6.615, 6.66, 9.529], [3.174, 1.108, 9.086]], "Si": [[6.163, 8.645, 2.557], [10.173, 4.657, 5.582], [4.171, 1.362, 10.308], [9.566, 2.291, 0.274], [7.116, 0.7, 9.411], [5.316, 3.418, 6.885], [7.02, 5.483, 8.306], [10.096, 7.679, 5.227], [5.969, 3.899, 4.104], [3.306, 2.825, 3.315], [1.525, 7.78, 2.682], [6.046, 0.427, 6.761], [3.677, 4.358, 0.92], [3.01, 0.149, 2.42], [2.489, 3.692, 6.109], [5.204, 6.778, 0.103], [8.774, 4.2, 2.913], [9.962, 4.565, 8.579], [3.219, 1.302, 7.46], [8.126, 9.741, 4.423]], "Y": [[3.294, 8.399, 7.404], [0.31, 9.249, 0.166], [6.324, 7.886, 5.73], [0.131, 1.818, 3.176]]}}, "structure_relaxed_by_dft": {"cubic_cell_side_angstrom": 10.383, "positions_angstrom": {"Al": [[7.953, 8.039, 9.856], [8.945, 7.407, 2.559], [5.526, 0.646, 3.799], [1.958, 6.57, 9.925], [4.104, 6.687, 4.205], [0.284, 7.478, 8.023]], "N": [[0.658, 5.855, 8.715], [0.093, 7.782, 3.562], [7.635, 8.393, 3.427], [4.861, 1.741, 6.939], [9.829, 3.777, 4.177], [6.68, 0.092, 5.151]], "O": [[5.12, 5.236, 4.028], [0.857, 7.93, 6.393], [10.236, 3.293, 9.586], [4.987, 2.509, 3.603], [3.888, 7.179, 9.636], [0.09, 1.078, 0.843], [3.938, 2.838, 0.432], [2.201, 2.56, 7.239], [4.177, 7.187, 5.886], [8.205, 1.677, 10.08], [2.382, 1.696, 2.603], [5.158, 7.988, 3.661], [7.248, 0.847, 7.79], [1.805, 9.471, 2.423], [5.675, 1.259, 9.878], [2.729, 10.352, 6.696], [8.432, 5.053, 8.953], [9.757, 4.002, 7.027], [1.301, 7.44, 1.071], [1.439, 4.846, 5.829], [8.714, 5.707, 2.385], [3.72, 0.221, 1.015], [9.554, 6.177, 5.523], [9.156, 0.414, 3.832], [5.852, 7.8, 1.17], [6.351, 3.531, 5.635], [3.876, 0.102, 3.794], [7.232, 3.726, 3.169], [9.291, 3.127, 1.719], [5.395, 9.373, 7.187], [6.083, 10.223, 2.373], [2.614, 2.891, 4.754], [7.033, 6.332, 6.964], [2.691, 6.943, 3.285], [3.979, 4.288, 6.57], [9.326, 8.294, 8.788], [1.608, 8.261, 8.997], [7.194, 9.564, 9.832], [3.256, 4.153, 2.483], [4.986, 5.297, 0.779], [6.031, 4.18, 8.182], [8.942, 8.087, 0.938], [8.879, 8.761, 5.594], [2.433, 5.029, 0.184], [6.601, 6.662, 9.5], [3.198, 0.977, 9.036]], "Si": [[6.173, 8.616, 2.559], [10.18, 4.659, 5.591], [4.148, 1.337, 10.285], [9.558, 2.312, 0.277], [7.106, 0.701, 9.414], [5.33, 3.423, 6.906], [7.038, 5.478, 8.289], [10.128, 7.689, 5.225], [5.966, 3.903, 4.111], [3.336, 2.83, 3.348], [1.515, 7.79, 2.661], [6.056, 0.432, 6.763], [3.643, 4.358, 0.898], [3.017, 0.149, 2.46], [2.52, 3.721, 6.166], [5.202, 6.759, 0.093], [8.781, 4.221, 2.915], [9.975, 4.574, 8.574], [3.218, 1.281, 7.424], [8.149, 9.725, 4.436]], "Y": [[3.265, 8.438, 7.396], [0.272, 9.243, 0.123], [6.29, 7.878, 5.731], [0.114, 1.808, 3.159]]}}, "run_times": ["a learned potential's quench at 7 K/ps in LAMMPS, 4 melts to a run, 4 runs (399 to 402 atoms): 3,777 to 5,844 s each on 4 vCPUs (AMD EPYC).", "a learned potential's quench of 6 small cells in LAMMPS (82 atoms): 241 s on 4 vCPUs (AMD EPYC).", "r²SCAN relaxation, 6 runs (77 to 82 atoms): 23 to 87 s each on 16 vCPUs (AMD EPYC, Intel Xeon).", "r²SCAN single point, 6 runs (77 to 82 atoms): 6 to 14 s each on 16 vCPUs (AMD EPYC, Intel Xeon).", "HSE06 single point, 6 runs (77 to 82 atoms): 13 to 30 s each on 16 vCPUs (AMD EPYC, Intel Xeon)."]}